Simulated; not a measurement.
{"series": "The 180° wall on (10-10), the zigzag inversion boundary IDB*, in AlN alloyed with Sc and Ga in the ratio 1:1, in arrangement 1", "what_changes": "the share of its Al that is replaced", "about": "These values are gathered from the members' own records, and the series may have further members that aren't given here. A pair of members is compared in the methods that have both. The methods disagree on it if two put it in opposite orders, each by more than any stated margin, and it's otherwise too close to tell if one is within that margin. Signs are counted likewise. A percentage is null where the mean size is within the margin. Agreement between methods doesn't show that they're right.", "quantities": [{"quantity": "the wall's energy, in mJ/m²", "methods_and_checks": ["Plane-wave PAW DFT at 0 K in the DFT code. The structures are r²SCAN+rVV10's, and the other methods are single points on those, scaled to their own lattices. No directly measured wall energy was found to check these against."], "members": [{"member": "16.7%", "r²SCAN+rVV10": 240.0, "r²SCAN": 228.0, "PBEsol": 231.0, "LDA": 244.0, "HSE06": 228.0}, {"member": "33.3%", "r²SCAN+rVV10": 216.0, "r²SCAN": 206.0, "PBEsol": 205.0, "LDA": 216.0, "HSE06": 203.0}, {"member": "50.0%", "r²SCAN+rVV10": 213.0, "r²SCAN": 203.0, "PBEsol": 197.0, "LDA": 209.0, "HSE06": 200.0}, {"member": "66.7%", "r²SCAN+rVV10": 206.0, "r²SCAN": 196.0, "PBEsol": 186.0, "LDA": 197.0, "HSE06": 191.0}, {"member": "83.3%", "r²SCAN+rVV10": 184.0, "r²SCAN": 177.0, "PBEsol": 163.0, "LDA": 171.0, "HSE06": 174.0}], "agreement": {"margin": 10.0, "all methods": {"on_each_member's_sign": {"agree": 5, "disagree": 0}, "on_each_pair's_order": {"agree": 7, "disagree": 0, "too_close_to_tell": 3}}, "r²SCAN against r²SCAN+rVV10": {"on_each_member's_sign": {"agree": 5, "disagree": 0}, "on_each_pair's_order": {"agree": 7, "disagree": 0, "too_close_to_tell": 3}, "mean_difference": -9.8, "mean_absolute_difference_as_percent_of_the_mean_size": 4.6, "mean_absolute_difference_in_changes_between_members_as_percent_of_their_mean_size": 8.2}, "PBEsol against r²SCAN+rVV10": {"on_each_member's_sign": {"agree": 5, "disagree": 0}, "on_each_pair's_order": {"agree": 7, "disagree": 0, "too_close_to_tell": 3}, "mean_difference": -15.4, "mean_absolute_difference_as_percent_of_the_mean_size": 7.3, "mean_absolute_difference_in_changes_between_members_as_percent_of_their_mean_size": 27.0}, "LDA against r²SCAN+rVV10": {"on_each_member's_sign": {"agree": 5, "disagree": 0}, "on_each_pair's_order": {"agree": 7, "disagree": 0, "too_close_to_tell": 3}, "mean_difference": -4.4, "mean_absolute_difference_as_percent_of_the_mean_size": 2.8, "mean_absolute_difference_in_changes_between_members_as_percent_of_their_mean_size": 35.2}, "HSE06 against r²SCAN+rVV10": {"on_each_member's_sign": {"agree": 5, "disagree": 0}, "on_each_pair's_order": {"agree": 7, "disagree": 0, "too_close_to_tell": 3}, "mean_difference": -12.6, "mean_absolute_difference_as_percent_of_the_mean_size": 5.9, "mean_absolute_difference_in_changes_between_members_as_percent_of_their_mean_size": 9.0}}}, {"quantity": "the mean barrier to one step of the wall, in mJ/m²", "methods_and_checks": ["Plane-wave PAW DFT at 0 K in the DFT code. The structures are r²SCAN+rVV10's, and the other methods are single points on those, scaled to their own lattices. These barriers are for a periodic cell, and none has been checked against a measurement. In AlN eight defects' effects on one changed by 100% of their mean size, on average, in a cell of twice the area. The wall was held flat, so that all the rows of atoms in one plane reverse together. A wall that moves row by row meets lower barriers."], "members": [{"member": "16.7%", "r²SCAN+rVV10": 524.0, "r²SCAN": 523.0, "PBEsol": 478.0, "LDA": 502.0, "HSE06": 519.0}, {"member": "33.3%", "r²SCAN+rVV10": 454.0, "r²SCAN": 454.0, "PBEsol": 413.0, "LDA": 433.0, "HSE06": 449.0}, {"member": "50.0%", "r²SCAN+rVV10": 389.0, "r²SCAN": 388.0, "PBEsol": 354.0, "LDA": 373.0, "HSE06": 386.0}, {"member": "66.7%", "r²SCAN+rVV10": 356.0, "r²SCAN": 357.0, "PBEsol": 322.0, "LDA": 337.0, "HSE06": 356.0}, {"member": "83.3%", "r²SCAN+rVV10": 276.0, "r²SCAN": 277.0, "PBEsol": 252.0, "LDA": 267.0, "HSE06": 276.0}], "agreement": {"margin": 10.0, "all methods": {"on_each_member's_sign": {"agree": 5, "disagree": 0}, "on_each_pair's_order": {"agree": 10, "disagree": 0}}, "r²SCAN against r²SCAN+rVV10": {"on_each_member's_sign": {"agree": 5, "disagree": 0}, "on_each_pair's_order": {"agree": 10, "disagree": 0}, "mean_difference": 0.0, "mean_absolute_difference_as_percent_of_the_mean_size": 0.2, "mean_absolute_difference_in_changes_between_members_as_percent_of_their_mean_size": 1.0}, "PBEsol against r²SCAN+rVV10": {"on_each_member's_sign": {"agree": 5, "disagree": 0}, "on_each_pair's_order": {"agree": 10, "disagree": 0}, "mean_difference": -36.0, "mean_absolute_difference_as_percent_of_the_mean_size": 9.0, "mean_absolute_difference_in_changes_between_members_as_percent_of_their_mean_size": 8.6}, "LDA against r²SCAN+rVV10": {"on_each_member's_sign": {"agree": 5, "disagree": 0}, "on_each_pair's_order": {"agree": 10, "disagree": 0}, "mean_difference": -17.4, "mean_absolute_difference_as_percent_of_the_mean_size": 4.4, "mean_absolute_difference_in_changes_between_members_as_percent_of_their_mean_size": 5.2}, "HSE06 against r²SCAN+rVV10": {"on_each_member's_sign": {"agree": 5, "disagree": 0}, "on_each_pair's_order": {"agree": 10, "disagree": 0}, "mean_difference": -2.6, "mean_absolute_difference_as_percent_of_the_mean_size": 0.7, "mean_absolute_difference_in_changes_between_members_as_percent_of_their_mean_size": 2.5}}}]}